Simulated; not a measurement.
{"material": "I-42d CuBSe₂(103) on Pnnm FeP₂(010)", "family": "junctions of semiconductors and insulators", "design": {"substrate": "FeP2", "film": "CuBSe2", "fit": 1}, "method": "One abrupt interface between two stoichiometric slabs in vacuum, at 0 K, with the film strained to the substrate. Indices are on the axes of each space group's standard setting. Each crystal was relaxed beforehand in r²SCAN+rVV10 in VASP. The learned potential PET-MAD ranked its faces and endings, and with D3 chose the arrangement, and but for magnetic metals and some other magnets set the film's thinning and inner displacements and each slab's far face, which DFT holds as they are. r²SCAN+rVV10 in our DFT code (PAW, 480 eV, dipole correction) relaxed up to 6 Å on each side of the interface, and the same atoms of each slab alone, for up to three pairs of endings. The values are those of the pair with the highest work of separation less the cost of its two cuts, which is the potential's less what the bare slabs gain in DFT. Band edges are those of the unstrained bulk crystals in HSE06, plus any spin–orbit shift from r²SCAN in VASP, lined up by the atoms' potentials in each slab's middle, and followed to the interface along any field there.", "check_against_measurements": {"summary": "The valence offsets were compared with published measurements on 103 pairs, whatever face was measured, and the conduction offsets on 40, many of them derived from measured gaps. They were 0.91 and 0.93 eV off (root mean square). Half of the valence offsets were within 0.38 eV, but 19 missed by over 1 eV, and the worst by 3.9 eV. Sorted afterwards, those with a face that is said to be made neutral by a partly filled plane, or with a warning of a field, did no better than predicting no change, and those with a gap of over 6 eV were about 1.2 eV off. The work and the dipole are unchecked. About a fifth of the library was added after this comparison: most of its magnets, ordered alloys and semimetals, every crystal of over 24 atoms, and those with Pr, Nd or a noble gas.", "properties": {"valence offset": {"bar": "missed, with a mean error in a change of 0.92 eV, against a bar of 0.35 and 1.76 for predicting no change", "least_change_taken_as_resolved": "0.95 eV"}, "conduction offset": {"bar": "missed, with a mean error in a change of 0.70 eV, against a bar of 0.35 and 1.42 for predicting no change", "least_change_taken_as_resolved": "0.95 eV"}}}, "known_limit": "Our DFT code often warns that a k-mesh, which is shifted off Γ, lacks the crystal's symmetry. For 107 bulk crystals with that warning, the HSE06 gaps were within 0.1 eV of VASP's. Its effect on the slabs is untested.", "warnings": ["Nothing tests how far the two crystals would react in time, or whether this interface could be grown. Other faces, endings or oxygen contents can give very different values."], "caution": "Some of these results are doubtful; see the notes after them.", "substrate": {"formula": "FeP2", "space_group": "Pnnm", "lattice_lengths_A": [4.918, 5.621, 2.711], "face": "(010)", "cells_in_the_ending": 1, "outer_planes_before_relaxing": "P, Fe at 0.7 Å, P at 1.5 Å, P at 2.8 Å", "on_the_relaxed_bare_face": "each element's outermost atom lies at a depth of 0.0 Å for P and 0.9 Å for Fe", "hse06_gap_eV": 1.61, "r2scan_rvv10_gap_without_spin_orbit_coupling_eV": 0.68, "spin_orbit_coupling_included": false, "bare_ionisation_energy_eV": 6.5, "bare_electron_affinity_eV": 4.88}, "film": {"formula": "CuBSe2", "space_group": "I-42d", "lattice_lengths_A": [5.273, 5.273, 9.643], "face": "(103)", "cells_in_the_ending": 1, "outer_planes_before_relaxing": "Se, B at 0.5 Å, Se at 0.8 Å, B at 1.2 Å", "on_the_relaxed_bare_face": "each element's outermost atom lies at a depth of 0.0 Å for Se, 1.1 Å for B and 1.9 Å for Cu", "note": "The lattice lengths are the unstrained crystal's, and the bare levels the strained film's.", "hse06_gap_eV": 2.34, "r2scan_rvv10_gap_without_spin_orbit_coupling_eV": 1.66, "spin_orbit_coupling_included": true, "bare_ionisation_energy_eV": 6.17, "bare_electron_affinity_eV": 3.82}, "fit": "2 cells of CuBSe₂(103) on 7 of FeP₂(010), with [31-1] along [10-3], in 93.3 Å² and 280 atoms; the film is strained by −1.2% and −3.3% in the plane and +2.1% along its normal", "values": {"valence_offset_eV": 0.45, "conduction_offset_eV": 1.18, "work_of_separation_J_per_m2": 1.21, "shortest_distance_across_A": 1.93, "interface_dipole_eV": 0.13, "alignment": "staggered (type II), with the lower conduction edge in FeP₂ and the higher valence edge in CuBSe₂"}, "standard_errors": {}, "definitions": {"valence_offset_eV": "The film's valence edge less the substrate's.", "conduction_offset_eV": "The film's conduction edge less the substrate's.", "work_of_separation_J_per_m2": "The energy to part the interface into two relaxed slabs, with the film still strained.", "shortest_distance_across_A": "The shortest distance between an atom of the substrate and one of the film.", "interface_dipole_eV": "How far joining raises the film's levels against the substrate's, from where a common vacuum level puts them."}, "search": ["the learned potential PET-MAD, with D3's dispersion, relaxed 32 placings of 2 pairs of endings, and has a work of separation of 1.39 J/m² for this one", "FeP₂ ends, before relaxing and in one cell of its face, in P, Fe at 0.7 Å, P at 1.5 Å, P at 2.8 Å", "CuBSe₂ ends, before relaxing and in one cell of its face, in Se, B at 0.5 Å, Se at 0.8 Å, B at 1.2 Å"], "other_endings": ["in the same DFT with CuBSe₂ ending in Cu, Se at 0.3 Å, CuSe at 0.8 Å, B at 1.4 Å, which ranks 0.25 J/m² behind: valence offset +0.07 eV, conduction offset +0.80 eV, dipole −0.91 eV and work of separation 0.96 J/m², with a bare ionisation energy of 5.52 eV for CuBSe₂ and Cu–P nearest across (its joined cell's furthest atom, of Cu, moved 1.80 Å; less sure, for next to no gap in the joined cell, states deep in a bare slab's gap and a rearranged joined cell)"], "bonding": "shortest distance across 1.93 Å (B–P, the film's atom first); contacts within 1.17 times their covalent radii and 0.7 Å of both atoms' shortest: B–P 4.3 per nm² at 1.93–2.04 Å, Se–Fe 5.4 per nm² at 2.33–2.72 Å", "structure": {"cell_A": [[-8.132, 4.918, 0.0], [-2.711, -9.836, 0.0], [0.0, 0.0, 56.0]], "symbols": "P Fe P P Fe P P Fe P P Fe P P Fe P P Fe P P Fe P P Fe P P Fe P P Fe P P Fe P P Fe P P Fe P P Fe P P Fe P P Fe P P Fe P P Fe P P Fe P P Fe P P Fe P P Fe P P Fe P P Fe P P Fe P P Fe P P Fe P P Fe P P Fe P P Fe P P Fe P P Fe P P Fe P P Fe P P Fe P P Fe P P Fe P P Fe P P Fe P P Fe P P Fe P P Fe P P Fe P P Fe P P Fe P P Fe P P Fe P P Fe P P Fe P P Fe P P Fe P P Fe P P Fe P P Fe P P Fe P P Fe P Cu Se Cu Se B Se B Se Cu Se Cu Se B Se B Se Cu Se Cu Se B Se B Se Cu Se Cu Se B Se B Se Cu Se Cu Se B Se B Se Cu Se Cu Se B Se B Se Cu Se Cu Se B Se B Se Cu Se Cu Se B Se B Se Cu Se Cu Se B Se B Se Cu Se Cu Se B Se B Se Cu Se Cu Se B Se B Se Cu Se Cu Se B Se B Se Cu Se Cu Se B Se B Se Cu Se Cu Se B Se B Se", "substrate_atoms": 168, "positions_from_the_learned_potential_A": [[-8.13, -0.81, 7.41], [-6.78, -2.38, 8.25], [-8.13, -4.02, 8.86], [-6.78, -1.61, 10.23], [-8.13, -4.91, 10.94], [-6.78, -3.31, 11.67], [-8.13, -0.84, 13.0], [-6.78, -2.46, 13.73], [-8.13, -4.08, 14.47], [-6.78, -1.62, 15.81], [-8.13, -4.92, 16.54], [-6.78, -3.3, 17.28], [-8.13, -0.84, 18.62], [-6.78, -2.46, 19.36], [-8.13, -4.08, 20.09], [-6.78, -1.62, 21.43], [-8.13, -4.92, 22.17], [-6.78, -3.3, 22.9], [-8.14, -0.86, 24.23], [-6.78, -2.45, 24.95], [-8.14, -4.08, 25.68], [-6.77, -1.54, 26.98], [-8.11, -4.88, 27.65], [-6.77, -3.27, 28.32], [-8.13, 4.11, 7.41], [-6.78, 2.54, 8.25], [-8.13, 0.9, 8.86], [-6.78, 3.31, 10.23], [-8.13, 0.01, 10.94], [-6.78, 1.61, 11.67], [-8.13, 4.08, 13.0], [-6.78, 2.46, 13.73], [-8.13, 0.84, 14.47], [-6.78, 3.3, 15.81], [-8.13, -0.0, 16.54], [-6.78, 1.62, 17.28], [-8.13, 4.08, 18.62], [-6.78, 2.46, 19.36], [-8.13, 0.84, 20.09], [-6.78, 3.3, 21.43], [-8.13, -0.0, 22.17], [-6.78, 1.62, 22.9], [-8.13, 4.09, 24.26], [-6.79, 2.46, 24.99], [-8.14, 0.84, 25.68], [-6.79, 3.31, 27.11], [-8.13, 0.06, 27.68], [-6.79, 1.58, 28.57], [-5.42, -0.81, 7.41], [-4.07, -2.38, 8.25], [-5.42, -4.02, 8.86], [-4.07, -1.61, 10.23], [-5.42, -4.91, 10.94], [-4.07, -3.31, 11.67], [-5.42, -0.84, 13.0], [-4.07, -2.46, 13.73], [-5.42, -4.08, 14.47], [-4.07, -1.62, 15.81], [-5.42, -4.92, 16.54], [-4.07, -3.3, 17.28], [-5.42, -0.84, 18.62], [-4.07, -2.46, 19.36], [-5.42, -4.08, 20.09], [-4.07, -1.62, 21.43], [-5.42, -4.92, 22.17], [-4.07, -3.3, 22.9], [-5.42, -0.84, 24.22], [-4.06, -2.46, 24.95], [-5.4, -4.08, 25.62], [-4.08, -1.6, 26.98], [-5.4, -4.88, 27.63], [-4.09, -3.28, 28.41], [-8.13, -5.73, 7.41], [-6.78, -7.3, 8.25], [-5.42, 0.9, 8.86], [-6.78, -6.53, 10.23], [-5.42, 0.01, 10.94], [-4.07, 1.61, 11.67], [-8.13, -5.76, 13.0], [-4.07, 2.46, 13.73], [-5.42, 0.84, 14.47], [-6.78, -6.54, 15.81], [-5.42, -0.0, 16.54], [-4.07, 1.62, 17.28], [-8.13, -5.76, 18.62], [-4.07, 2.46, 19.36], [-5.42, 0.84, 20.09], [-6.78, -6.54, 21.43], [-5.42, -0.0, 22.17], [-4.07, 1.62, 22.9], [-8.15, -5.77, 24.22], [-6.78, -7.37, 24.92], [-5.43, 0.85, 25.67], [-6.78, -6.45, 26.89], [-5.39, 0.07, 27.7], [-4.1, 1.81, 28.36], [-2.71, -0.81, 7.41], [-1.36, -2.38, 8.25], [-2.71, -4.02, 8.86], [-1.36, -1.61, 10.23], [-2.71, -4.91, 10.94], [-1.35, -3.31, 11.67], [-2.71, -0.84, 13.0], [-1.36, -2.46, 13.73], [-2.71, -4.08, 14.47], [-1.36, -1.62, 15.81], [-2.71, -4.92, 16.54], [-1.36, -3.3, 17.28], [-2.71, -0.84, 18.62], [-1.36, -2.46, 19.36], [-2.71, -4.08, 20.09], [-1.36, -1.62, 21.43], [-2.71, -4.92, 22.17], [-1.36, -3.3, 22.9], [-2.71, -0.83, 24.22], [-1.36, -2.45, 24.97], [-2.71, -4.09, 25.7], [-1.41, -1.51, 26.96], [-2.67, -4.89, 27.81], [-1.31, -3.24, 28.27], [-5.42, -5.73, 7.41], [-4.07, -7.3, 8.25], [-2.71, 0.9, 8.86], [-4.07, -6.53, 10.23], [-2.71, 0.01, 10.94], [-4.07, -8.23, 11.67], [-5.42, -5.76, 13.0], [-4.07, -7.38, 13.73], [-2.71, 0.84, 14.47], [-4.07, -6.54, 15.81], [-2.71, -0.0, 16.54], [-4.07, -8.22, 17.28], [-5.42, -5.76, 18.62], [-4.07, -7.38, 19.36], [-2.71, 0.84, 20.09], [-4.07, -6.54, 21.43], [-2.71, -0.0, 22.17], [-4.07, -8.22, 22.9], [-5.41, -5.77, 24.2], [-4.05, -7.39, 24.98], [-2.72, 0.85, 25.68], [-4.05, -6.53, 27.03], [-2.81, 0.08, 27.71], [-4.18, -8.15, 28.52], [-2.71, -5.73, 7.41], [-9.49, -2.38, 8.25], [-2.71, -8.94, 8.86], [-9.49, -1.61, 10.23], [-2.71, -9.83, 10.94], [-9.49, -3.31, 11.67], [-2.71, -5.76, 13.0], [-9.49, -2.46, 13.73], [-2.71, -9.0, 14.47], [-9.49, -1.62, 15.81], [0.0, 0.0, 16.54], [-9.49, -3.3, 17.28], [-2.71, -5.76, 18.62], [-9.49, -2.46, 19.36], [-2.71, -9.0, 20.09], [-9.49, -1.62, 21.43], [0.0, 0.0, 22.17], [-9.49, -3.3, 22.9], [-2.7, -5.77, 24.25], [-9.49, -2.48, 25.01], [-2.71, -8.99, 25.76], [-9.45, -1.64, 27.12], [-0.06, 0.01, 27.86], [-9.36, -3.36, 28.59], [-2.57, -7.07, 48.32], [-3.46, -5.04, 48.59], [-5.43, -5.94, 47.7], [-7.32, -4.65, 48.21], [-8.71, -5.12, 46.98], [-10.31, -3.94, 47.0], [-1.51, 0.4, 46.71], [-5.37, -7.77, 46.22], [-6.27, -3.79, 46.22], [-6.02, 3.25, 45.61], [-9.49, -2.62, 45.23], [-2.91, -5.8, 45.06], [-4.74, -6.64, 44.58], [-6.09, -5.11, 44.24], [-8.02, -5.72, 43.86], [-9.17, -4.06, 43.39], [-0.55, 0.12, 43.2], [-4.51, -7.77, 42.83], [-3.87, 1.04, 42.45], [-5.38, 2.82, 42.27], [-8.55, -2.91, 41.77], [-1.8, -6.33, 41.43], [-3.75, -6.9, 41.08], [-4.89, -5.26, 40.59], [-7.11, -5.99, 40.4], [-8.36, -4.05, 40.03], [-10.43, -5.07, 39.65], [-3.8, -8.21, 39.47], [-2.91, 0.81, 38.97], [-4.3, 2.31, 38.63], [-7.6, -3.18, 38.28], [-7.39, 3.38, 37.78], [-2.83, -7.19, 37.6], [-4.08, -5.24, 37.23], [-6.14, -6.27, 36.85], [-7.65, -4.48, 36.67], [-9.47, -5.3, 36.17], [-2.72, -8.73, 35.83], [-1.97, 0.54, 35.48], [-5.84, -7.65, 35.01], [-6.72, -3.42, 34.82], [-6.57, 3.45, 34.39], [-9.98, -2.61, 34.01], [-3.35, -5.72, 33.93], [-5.19, -6.52, 33.42], [-6.53, -4.94, 33.07], [-8.46, -5.5, 32.65], [-9.7, -3.9, 32.08], [-0.93, -0.09, 31.96], [-4.88, -7.86, 31.86], [-4.33, 1.2, 31.41], [-5.6, 3.13, 31.04], [-9.19, -2.62, 30.43], [-2.48, -6.01, 30.21], [-4.26, -6.99, 30.14], [-5.65, -5.57, 29.83], [-1.21, -2.15, 48.32], [-2.1, -0.12, 48.59], [-4.08, -1.02, 47.7], [-5.97, 0.27, 48.21], [-7.35, -0.2, 46.98], [-8.96, 0.97, 47.0], [-2.86, -4.52, 46.71], [-4.01, -2.85, 46.22], [-4.91, 1.13, 46.22], [-7.38, -1.67, 45.61], [-8.13, 2.3, 45.23], [-1.55, -0.88, 45.06], [-3.39, -1.72, 44.58], [-4.73, -0.19, 44.24], [-6.66, -0.8, 43.86], [-7.82, 0.86, 43.39], [-1.91, -4.8, 43.2], [-3.15, -2.85, 42.83], [-5.22, -3.88, 42.45], [-6.73, -2.09, 42.27], [-7.19, 2.01, 41.77], [-0.45, -1.42, 41.43], [-2.4, -1.98, 41.08], [-3.54, -0.34, 40.59], [-5.76, -1.07, 40.4], [-7.0, 0.87, 40.03], [-9.07, -0.16, 39.65], [-2.45, -3.29, 39.47], [-4.27, -4.11, 38.97], [-5.65, -2.61, 38.63], [-6.25, 1.74, 38.28], [-8.74, -1.54, 37.78], [-1.47, -2.27, 37.6], [-2.72, -0.32, 37.23], [-4.79, -1.35, 36.85], [-6.3, 0.43, 36.67], [-8.12, -0.38, 36.17], [-1.37, -3.81, 35.83], [-3.32, -4.37, 35.48], [-4.5, -2.75, 35.05], [-5.36, 1.48, 34.79], [-7.96, -1.49, 34.39], [-8.6, 2.32, 33.98], [-2.05, -0.83, 33.91], [-3.91, -1.6, 33.47], [-5.27, -0.13, 33.08], [-7.22, -0.65, 32.6], [-8.16, 1.08, 32.03], [-2.2, -4.74, 32.12], [-3.58, -2.87, 31.87], [-5.74, -3.59, 31.21], [-7.32, -1.83, 30.88], [-7.26, 2.27, 30.41], [-0.64, -1.36, 29.97], [-4.24, -2.39, 30.09], [-4.25, -0.47, 29.75]], "relaxed_positions_A": [[-8.13, -0.81, 7.41], [-6.78, -2.38, 8.25], [-8.13, -4.02, 8.86], [-6.78, -1.61, 10.23], [-8.13, -4.91, 10.94], [-6.78, -3.31, 11.67], [-8.13, -0.84, 13.0], [-6.78, -2.46, 13.73], [-8.13, -4.08, 14.47], [-6.78, -1.62, 15.81], [-8.13, -4.92, 16.54], [-6.78, -3.3, 17.28], [-8.13, -0.84, 18.62], [-6.78, -2.46, 19.36], [-8.13, -4.08, 20.09], [-6.78, -1.62, 21.43], [-8.13, -4.92, 22.17], [-6.78, -3.3, 22.9], [-8.14, -0.85, 24.25], [-6.78, -2.45, 24.95], [-8.13, -4.09, 25.68], [-6.78, -1.6, 27.02], [-8.11, -4.92, 27.66], [-6.79, -3.3, 28.42], [-8.13, 4.11, 7.41], [-6.78, 2.54, 8.25], [-8.13, 0.9, 8.86], [-6.78, 3.31, 10.23], [-8.13, 0.01, 10.94], [-6.78, 1.61, 11.67], [-8.13, 4.08, 13.0], [-6.78, 2.46, 13.73], [-8.13, 0.84, 14.47], [-6.78, 3.3, 15.81], [-8.13, 0.0, 16.54], [-6.78, 1.62, 17.28], [-8.13, 4.08, 18.62], [-6.78, 2.46, 19.36], [-8.13, 0.84, 20.09], [-6.78, 3.3, 21.43], [-8.13, 0.0, 22.17], [-6.78, 1.62, 22.9], [-8.13, 4.08, 24.27], [-6.79, 2.45, 25.01], [-8.15, 0.85, 25.71], [-6.8, 3.29, 27.14], [-8.14, 0.06, 27.73], [-6.76, 1.56, 28.6], [-5.42, -0.81, 7.41], [-4.07, -2.38, 8.25], [-5.42, -4.02, 8.86], [-4.07, -1.61, 10.23], [-5.42, -4.91, 10.94], [-4.07, -3.31, 11.67], [-5.42, -0.84, 13.0], [-4.07, -2.46, 13.73], [-5.42, -4.08, 14.47], [-4.07, -1.62, 15.81], [-5.42, -4.92, 16.54], [-4.07, -3.3, 17.28], [-5.42, -0.84, 18.62], [-4.07, -2.46, 19.36], [-5.42, -4.08, 20.09], [-4.07, -1.62, 21.43], [-5.42, -4.92, 22.17], [-4.07, -3.3, 22.9], [-5.42, -0.85, 24.22], [-4.06, -2.47, 24.96], [-5.42, -4.08, 25.64], [-4.09, -1.61, 27.0], [-5.42, -4.87, 27.65], [-4.1, -3.32, 28.43], [-8.13, -5.73, 7.41], [-6.78, -7.3, 8.25], [-5.42, 0.9, 8.86], [-6.78, -6.53, 10.23], [-5.42, 0.01, 10.94], [-4.07, 1.61, 11.67], [-8.13, -5.76, 13.0], [-4.07, 2.46, 13.73], [-5.42, 0.84, 14.47], [-6.78, -6.54, 15.81], [-5.42, 0.0, 16.54], [-4.07, 1.62, 17.28], [-8.13, -5.76, 18.62], [-4.07, 2.46, 19.36], [-5.42, 0.84, 20.09], [-6.78, -6.54, 21.43], [-5.42, 0.0, 22.17], [-4.07, 1.62, 22.9], [-8.14, -5.78, 24.22], [-6.78, -7.37, 24.93], [-5.43, 0.84, 25.68], [-6.78, -6.51, 26.93], [-5.41, 0.03, 27.71], [-4.18, 1.79, 28.46], [-2.71, -0.81, 7.41], [-1.36, -2.38, 8.25], [-2.71, -4.02, 8.86], [-1.36, -1.61, 10.23], [-2.71, -4.91, 10.94], [-1.35, -3.31, 11.67], [-2.71, -0.84, 13.0], [-1.36, -2.46, 13.73], [-2.71, -4.08, 14.47], [-1.36, -1.62, 15.81], [-2.71, -4.92, 16.54], [-1.36, -3.3, 17.28], [-2.71, -0.84, 18.62], [-1.36, -2.46, 19.36], [-2.71, -4.08, 20.09], [-1.36, -1.62, 21.43], [-2.71, -4.92, 22.17], [-1.36, -3.3, 22.9], [-2.72, -0.84, 24.23], [-1.37, -2.44, 24.98], [-2.71, -4.08, 25.72], [-1.41, -1.53, 27.01], [-2.66, -4.92, 27.81], [-1.36, -3.27, 28.37], [-5.42, -5.73, 7.41], [-4.07, -7.3, 8.25], [-2.71, 0.9, 8.86], [-4.07, -6.53, 10.23], [-2.71, 0.01, 10.94], [-4.07, -8.23, 11.67], [-5.42, -5.76, 13.0], [-4.07, -7.38, 13.73], [-2.71, 0.84, 14.47], [-4.07, -6.54, 15.81], [-2.71, 0.0, 16.54], [-4.07, -8.22, 17.28], [-5.42, -5.76, 18.62], [-4.07, -7.38, 19.36], [-2.71, 0.84, 20.09], [-4.07, -6.54, 21.43], [-2.71, 0.0, 22.17], [-4.07, -8.22, 22.9], [-5.41, -5.78, 24.2], [-4.06, -7.39, 25.0], [-2.73, 0.85, 25.71], [-4.07, -6.53, 27.05], [-2.83, 0.08, 27.75], [-4.17, -8.18, 28.55], [-2.71, -5.73, 7.41], [-9.49, -2.38, 8.25], [-2.71, -8.94, 8.86], [-9.49, -1.61, 10.23], [-2.71, -9.83, 10.94], [-9.49, -3.31, 11.67], [-2.71, -5.76, 13.0], [-9.49, -2.46, 13.73], [-2.71, -9.0, 14.47], [-9.49, -1.62, 15.81], [0.0, 0.0, 16.54], [-9.49, -3.3, 17.28], [-2.71, -5.76, 18.62], [-9.49, -2.46, 19.36], [-2.71, -9.0, 20.09], [-9.49, -1.62, 21.43], [0.0, 0.0, 22.17], [-9.49, -3.3, 22.9], [-2.7, -5.78, 24.26], [-9.49, -2.48, 25.02], [-2.71, -8.99, 25.78], [-9.45, -1.65, 27.14], [-0.03, 0.01, 27.91], [-9.34, -3.39, 28.63], [-2.54, -7.07, 48.39], [-3.43, -5.04, 48.66], [-5.41, -5.94, 47.77], [-7.29, -4.65, 48.28], [-8.68, -5.13, 47.05], [-10.28, -3.95, 47.07], [-1.48, 0.39, 46.78], [-5.34, -7.77, 46.29], [-6.24, -3.79, 46.29], [-5.99, 3.25, 45.68], [-9.46, -2.63, 45.3], [-2.88, -5.8, 45.13], [-4.71, -6.65, 44.65], [-6.06, -5.11, 44.31], [-7.99, -5.72, 43.93], [-9.14, -4.07, 43.46], [-0.52, 0.12, 43.27], [-4.48, -7.77, 42.9], [-3.84, 1.04, 42.52], [-5.35, 2.82, 42.34], [-8.52, -2.92, 41.84], [-1.77, -6.34, 41.5], [-3.73, -6.91, 41.15], [-4.86, -5.26, 40.66], [-7.08, -6.0, 40.47], [-8.33, -4.05, 40.1], [-10.4, -5.08, 39.72], [-3.78, -8.21, 39.54], [-2.88, 0.81, 39.04], [-4.27, 2.3, 38.7], [-7.58, -3.18, 38.35], [-7.36, 3.38, 37.85], [-2.8, -7.19, 37.67], [-4.05, -5.24, 37.3], [-6.12, -6.27, 36.92], [-7.63, -4.49, 36.74], [-9.44, -5.31, 36.24], [-2.7, -8.73, 35.9], [-1.94, 0.54, 35.55], [-5.82, -7.66, 35.08], [-6.69, -3.42, 34.89], [-6.55, 3.45, 34.46], [-9.97, -2.6, 34.08], [-3.35, -5.72, 33.98], [-5.18, -6.53, 33.46], [-6.52, -4.94, 33.13], [-8.47, -5.5, 32.71], [-9.7, -3.9, 32.16], [-0.91, -0.12, 32.01], [-4.88, -7.87, 31.91], [-4.31, 1.17, 31.43], [-5.58, 3.12, 31.1], [-9.17, -2.66, 30.49], [-2.46, -6.05, 30.27], [-4.26, -7.01, 30.17], [-5.61, -5.56, 29.87], [-1.18, -2.15, 48.39], [-2.07, -0.13, 48.66], [-4.05, -1.02, 47.77], [-5.94, 0.26, 48.28], [-7.32, -0.21, 47.05], [-8.93, 0.97, 47.07], [-2.84, -4.52, 46.78], [-3.99, -2.85, 46.29], [-4.88, 1.13, 46.29], [-7.35, -1.67, 45.68], [-8.11, 2.29, 45.3], [-1.53, -0.88, 45.13], [-3.36, -1.73, 44.65], [-4.7, -0.2, 44.31], [-6.63, -0.8, 43.93], [-7.79, 0.85, 43.46], [-1.88, -4.8, 43.27], [-3.12, -2.85, 42.9], [-5.19, -3.88, 42.52], [-6.7, -2.1, 42.34], [-7.17, 2.0, 41.84], [-0.42, -1.42, 41.5], [-2.37, -1.99, 41.15], [-3.51, -0.34, 40.66], [-5.73, -1.08, 40.47], [-6.97, 0.87, 40.1], [-9.04, -0.16, 39.72], [-2.42, -3.29, 39.54], [-4.24, -4.11, 39.04], [-5.62, -2.62, 38.7], [-6.22, 1.74, 38.35], [-8.71, -1.54, 37.85], [-1.45, -2.27, 37.67], [-2.69, -0.33, 37.3], [-4.76, -1.35, 36.92], [-6.27, 0.43, 36.74], [-8.09, -0.39, 36.24], [-1.34, -3.81, 35.9], [-3.29, -4.38, 35.55], [-4.47, -2.75, 35.12], [-5.34, 1.48, 34.86], [-7.95, -1.5, 34.47], [-8.6, 2.33, 34.04], [-2.04, -0.82, 33.98], [-3.9, -1.6, 33.52], [-5.26, -0.12, 33.15], [-7.22, -0.64, 32.69], [-8.16, 1.09, 32.09], [-2.2, -4.76, 32.18], [-3.53, -2.87, 31.91], [-5.7, -3.61, 31.27], [-7.3, -1.85, 31.0], [-7.24, 2.25, 30.46], [-0.58, -1.32, 30.02], [-4.29, -2.45, 30.14], [-4.31, -0.52, 29.79]], "largest_force_eV_per_A": 0.07}, "notes_on_the_results": {"warnings": ["Alone, the slab of FeP₂ has states deep in its gap, as a face that isn't fully reconstructed does. Its bare levels, the dipole and the work may therefore be far from a real surface's, and so may the line-up where the crystals hardly bond.", "The joined cell has rearranged, moving an atom of B in CuBSe₂ by 1.6 Å, and another search could end elsewhere."]}, "run_times": ["structure search with the learned potential PET-MAD and D3 (280 atoms): 870 s on 16 vCPUs (AMD EPYC).", "r²SCAN+rVV10 potentials and edges of a bulk crystal in our DFT code, 2 runs (6 to 8 atoms): 7 to 9 s each on 16 vCPUs (AMD EPYC).", "HSE06 band edges of a bulk crystal in our DFT code, 2 runs (6 to 8 atoms): 6 to 15 s each on 16 vCPUs (AMD EPYC).", "r²SCAN+rVV10 relaxation of a slab in our DFT code, 5 runs (112 to 280 atoms): 106 to 1,436 s each on 16 vCPUs (AMD EPYC, Intel Xeon).", "r²SCAN+rVV10 single point of a slab in our DFT code, 5 runs (112 to 280 atoms): 62 to 433 s each on 16 vCPUs (AMD EPYC, Intel Xeon)."]}